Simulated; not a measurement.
{"formula": "Ba4AlNbO8", "space_group": "P2_1/c", "property": "effective masses", "method": {"name": "r²SCAN without spin–orbit coupling or phonons, as the bare bands' conductivity masses, averaged over each edge's carriers at 300 K", "program": "The DFT code and BoltzTraP2 26.3.1", "known_error": "We have no test on bands as narrow as its holes', whose masses depend strongly on the functional, and whose real carriers often hop as small polarons, while in our tests the electrons' masses of 12 semiconductors were 8% off HSE06's."}, "notes": ["A carrier's mass is the harmonic mean over directions.", "The distance to the next band is the least at one k-point, among the states within 0.1 eV of the edge.", "Values are capped at 50 mₑ. A heavier mass is only rough, and the interpolation's noise can make it far too light.", "Coordinates of k are in the reciprocal axes of the conventional cell.", "The remaining notes are on the crystal's structure and ground state.", "In a wide-gap oxide of Ti, V, Nb, Ta, Mo or W, the gap in r²SCAN is typically 0 to 15% below the measured edge of absorption, by our tests."], "values": {"electron_mass_mₑ": 1.9, "electron_masses_by_direction_mₑ": {"along b": 0.66, "along a": 13, "normal to the ab plane": "over 50"}, "electron_density_of_states_mass_mₑ": 4.2, "effective_density_of_conduction_states_at_300_K_per_cm3": 2.1e+20, "conduction_bottom_at": "zone-boundary point k = (0.5, 0, 0)", "distance_to_the_next_conduction_band_eV": 0.0, "hole_mass_mₑ": 11, "hole_masses_by_direction_mₑ": {"along b": 5.2, "along a": 15, "normal to the ab plane": "over 50"}, "hole_density_of_states_mass_mₑ": 13, "effective_density_of_valence_states_at_300_K_per_cm3": 1.2e+21, "valence_top_at": "Γ", "distance_to_the_next_valence_band_eV": 0.0}, "structure": {"cell": {"a": 7.49, "b": 6.034, "c": 20.695, "beta": 98.15}, "sites": [["Ba", "4e", 0.0146, 0.2458, 0.3636], ["Ba", "4e", 0.2074, 0.2244, 0.0462], ["Ba", "4e", 0.3541, 0.7256, 0.2883], ["Ba", "4e", 0.4665, 0.7405, 0.0946], ["Al", "4e", 0.2296, 0.7201, 0.9392], ["Nb", "4e", 0.1556, 0.2404, 0.2111], ["O", "4e", 0.0021, 0.5068, 0.2491], ["O", "4e", 0.0523, 0.7381, 0.3707], ["O", "4e", 0.1536, 0.6952, 0.5128], ["O", "4e", 0.2633, 0.0679, 0.4449], ["O", "4e", 0.2772, 0.0287, 0.6687], ["O", "4e", 0.2833, 0.0105, 0.175], ["O", "4e", 0.3136, 0.2412, 0.7917], ["O", "4e", 0.4241, 0.6487, 0.4196]], "relaxed_in": "r²SCAN", "starting_structure": "a guess, made by putting other elements into another crystal's structure, and relaxing or resizing it with learned potentials"}, "ground_state": {"method": "r²SCAN", "program": "dft", "energy_above_hull_meV_per_atom": 0, "magnetic_order": "none"}, "notes_on_the_results": {"notes": ["Electrons, whose edge lies at the zone-boundary point k = (0.5, 0, 0): 0.66 mₑ along b, 12.8 along a and 370 normal to the ab plane, with a harmonic mean of 1.87. Their density-of-states mass, with all bands and valleys, is 4.17 mₑ. Two bands meet at the edge, to within 5 meV.", "The valence band comes within 0.02 eV of its top at the zone-boundary point k = (0.5, 0, 0) too.", "Holes, whose edge lies at Γ: 5.15 mₑ along b, 14.6 along a and 170 normal to the ab plane, with a harmonic mean of 11.2. Their band comes within 0.02 eV of that edge at the zone-boundary point k = (0.5, 0, 0), where the gap counts as direct. Their density-of-states mass, with all bands and valleys, is 13.0 mₑ. At the edge's own wavevector, the next band lies 0.02 eV lower. Among the states within 0.1 eV of the edge, that vertical distance falls to zero."]}, "run_times": {"this_property": ["r²SCAN single point with band energies, 6 runs (56 atoms, 12 k-points): from 12 s (bands at 1 k-point) to 3.2 min (bands at 320 k-points) on 16 vCPUs (AMD EPYC), summing to 10 min.", "BoltzTraP2, band interpolation and Boltzmann transport (56 atoms, 20 bands, 393 irreducible k-points): 4 s on 4 vCPUs (AMD EPYC).", "Together these used 2.7 vCPU-hours."]}}